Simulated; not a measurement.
{"title": "Ordered monolayers of R–COOH (R = octadecyl) on bare RuAl(110)", "method": "Plane-wave PAW DFT in VASP 6.6.1, at 0 K with no vibrations. rev-vdW-DF2 relaxed the structures, and r²SCAN+rVV10, optB88-vdW and BEEF-vdW are single points on those. The three vdW-DFs use VASP's recommended PAW datasets at 500 eV, and r²SCAN+rVV10 harder ones at 600 eV. The single points have real-space projectors, a dipole correction and on a metal a finer mesh of k-points than the relaxations. Smearing is Gaussian, of 0.15 eV on a metal and otherwise 0.03, and energies are extrapolated to none. At each density, rigid molecules with extended chains were packed from random starts, the learned potential PET-MAD-S with D3 relaxed and varied the best of those, and DFT relaxed the lowest few. The free molecule is the lowest of up to four conformers, with its chain extended.", "known_errors": "This kind of calculation missed our marks against measured monolayers, each of which was compared at its measured density, or else at the one with the lowest energy per molecule. For 33 layers the change of work function was off by 0.5 to 0.6 eV (69 to 87%, by the functional), mostly too negative, which is about as poor as guessing one value. Only 8 of those were measured from a clean face, and there rev-vdW-DF2 was off by 0.4 eV (56%). The tilts of 22 were off by 23° (109%), mostly too large. The thicknesses of 13 were off by 18%, and the densities of 18 by 19%, both mostly too small. The energies are unchecked. A second, harder search of 55 random layers found a packing over 0.1 eV lower for 3 of them, by up to 0.3 eV (16%). It moved their changes of work function, which depend strongly on the packing, by about 0.14 eV (12%) on average, and by up to 1.6 eV. Finer k-points moved 16 layers' energies by at most 0.02 eV (0.3% on average). The layer is a perfect crystal with at most three molecules in its cell, on a flat face. So small a cell can space the heads unevenly, which overstates a layer's crowding. A real layer has disordered chains, domains and pinholes, and may rebuild the face, as thiolates do on Cu, Ag and Au by binding adatoms. The search started from the stated form of the head, with acidic protons free to move, so another form may be lower. No barrier to forming the layer, or to its falling apart, was calculated. The energies leave out the entropy that a gas loses on binding, and any solvent, so they don't by themselves say which density forms. ", "face": {"name": "bare RuAl(110)", "made": "The slab was cut from the bulk crystal, with 4 atomic layers. The lowest 2 are held at the bulk's places. It keeps the lattice constants of r²SCAN+rVV10, and was relaxed again in each layer's own cell.", "caveat": "In r²SCAN+rVV10 this slab is slightly lower with weak magnetic moments, which may be an artefact of the functional."}, "molecule": {"formula": "C₁₉H₃₈O₂", "smiles": "OC(=O)CCCCCCCCCCCCCCCCCC", "R": "octadecyl"}, "equation": "R–COOH → RCOO* + ½ H₂", "notation": "* marks what is on the face, and a negative energy is downhill from the clean face and the gas. A tilt is from the face's normal, and the thickness runs from the clean face's highest atom to each molecule's highest, both other than H, and is averaged over the cell's molecules. The change of work function is that of the vacuum level over the face, against that under the slab.", "layers": [{"molecules_per_nm²": 5.32, "area_per_molecule_Å²": 18.8, "molecules_in_the_cell": 2, "k_points": "6×8", "energy_of_the_equation_per_molecule_eV": {"rev-vdW-DF2": -2.83, "r²SCAN+rVV10": -2.93, "optB88-vdW": -3.6, "BEEF-vdW": -2.1}, "energy_per_area_in_rev-vdW-DF2_eV_per_nm²": -15.0, "change_of_work_function_eV": {"rev-vdW-DF2": -1.6, "r²SCAN+rVV10": -1.65, "optB88-vdW": -1.55, "BEEF-vdW": -1.47}, "work_function_of_the_clean_slab_eV": {"rev-vdW-DF2": 4.98, "r²SCAN+rVV10": 4.81, "optB88-vdW": 4.92, "BEEF-vdW": 4.91}, "tilt_of_each_tail_degrees": [27, 27], "thickness_Å": 23.2, "gauche_bonds_within_the_cell's_tails": 0, "each_molecule's_bonds_to_the_face_Å": ["O–Al 1.89, O–Ru 2.12", "O–Al 1.89, O–Ru 2.16"], "packings_relaxed_with_the_potential": 80, "DFT's_other_packings_above_it_eV_per_molecule": [0.01, 0.01]}, {"molecules_per_nm²": 3.99, "area_per_molecule_Å²": 25.1, "molecules_in_the_cell": 1, "k_points": "7×10", "energy_of_the_equation_per_molecule_eV": {"rev-vdW-DF2": -2.82, "r²SCAN+rVV10": -2.84, "optB88-vdW": -3.55, "BEEF-vdW": -2.33}, "energy_per_area_in_rev-vdW-DF2_eV_per_nm²": -11.3, "change_of_work_function_eV": {"rev-vdW-DF2": -1.44, "r²SCAN+rVV10": -1.48, "optB88-vdW": -1.4, "BEEF-vdW": -1.33}, "work_function_of_the_clean_slab_eV": {"rev-vdW-DF2": 4.95, "r²SCAN+rVV10": 4.8, "optB88-vdW": 4.91, "BEEF-vdW": 4.9}, "tilt_of_each_tail_degrees": [46], "thickness_Å": 18.8, "gauche_bonds_within_the_cell's_tails": 0, "each_molecule's_bonds_to_the_face_Å": ["O–Al 1.92, O–Ru 2.13"], "packings_relaxed_with_the_potential": 80, "DFT's_other_packings_above_it_eV_per_molecule": [0.06, 0.14]}, {"molecules_per_nm²": 3.19, "area_per_molecule_Å²": 31.3, "molecules_in_the_cell": 2, "k_points": "5×6", "energy_of_the_equation_per_molecule_eV": {"rev-vdW-DF2": -2.73, "r²SCAN+rVV10": -2.81, "optB88-vdW": -3.42, "BEEF-vdW": -2.13}, "energy_per_area_in_rev-vdW-DF2_eV_per_nm²": -8.7, "change_of_work_function_eV": {"rev-vdW-DF2": -1.07, "r²SCAN+rVV10": -1.09, "optB88-vdW": -1.03, "BEEF-vdW": -0.96}, "work_function_of_the_clean_slab_eV": {"rev-vdW-DF2": 4.95, "r²SCAN+rVV10": 4.81, "optB88-vdW": 4.92, "BEEF-vdW": 4.91}, "tilt_of_each_tail_degrees": [57, 57], "thickness_Å": 15.3, "gauche_bonds_within_the_cell's_tails": 0, "each_molecule's_bonds_to_the_face_Å": ["O–Ru 2.12, O–Ru 2.15", "O–Al 1.88, O–Ru 2.16"], "packings_relaxed_with_the_potential": 80, "DFT's_other_packings_above_it_eV_per_molecule": [0.01, 0.01]}], "between_the_densities": {"molecules_per_nm²_with_the_lowest_energy_per_molecule": {"rev-vdW-DF2": 5.32, "r²SCAN+rVV10": 5.32, "optB88-vdW": 5.32, "BEEF-vdW": 3.99}, "one_density_is_within_0.05_eV_of_the_lowest_in_every_method": false, "energy_of_each_added_molecule_eV": {"from 3.19 to 3.99 per nm²": {"rev-vdW-DF2": -3.2, "r²SCAN+rVV10": -3.0, "optB88-vdW": -4.1, "BEEF-vdW": -3.1}, "from 3.99 to 5.32 per nm²": {"rev-vdW-DF2": -2.8, "r²SCAN+rVV10": -3.2, "optB88-vdW": -3.7, "BEEF-vdW": -1.4}}, "note": "An added molecule's energy is a small difference between two layers, which magnifies their errors several times."}, "structure_of_one_layer": {"molecules_per_nm²": 5.32, "cell_Å": [[-5.954, 4.21, 0.0], [-2.977, -4.21, 0.0], [0.0, 0.0, 54.0]], "atoms_Å": ["Ru -2.98 2.10 1.00 held", "Al -1.49 0.00 1.00 held", "Ru -2.98 0.00 3.10 held", "Al -4.47 -2.10 3.10 held", "Ru -2.96 2.15 5.36", "Al -4.42 0.05 5.16", "Ru -6.04 -0.15 7.11", "Al -4.60 1.93 7.57", "Ru -2.98 -2.10 1.00 held", "Al -7.44 0.00 1.00 held", "Ru 0.00 0.00 3.10 held", "Al -1.49 -2.10 3.10 held", "Ru -3.02 -2.08 5.23", "Al -1.46 0.01 5.21", "Ru -2.97 -0.03 7.29", "Al -4.43 -2.16 7.65", "Ru -5.95 2.10 1.00 held", "Al -4.47 0.00 1.00 held", "Ru -5.95 0.00 3.10 held", "Al -4.47 2.10 3.10 held", "Ru -5.92 2.11 5.22", "Al -7.51 0.05 5.13", "Ru -2.89 -4.20 7.36", "Al -1.47 -2.09 7.24", "O -4.57 -1.76 9.49", "C -3.80 -0.89 10.04", "O -2.94 -0.20 9.41", "C -4.00 -0.63 11.51", "C -2.82 -0.02 12.26", "C -3.23 0.39 13.68", "C -2.11 0.96 14.54", "C -2.58 1.40 15.92", "C -1.46 1.93 16.81", "C -1.94 2.37 18.20", "C -0.81 2.89 19.10", "C -1.29 3.31 20.49", "C -0.16 3.82 21.39", "C -0.64 4.23 22.78", "C 0.49 4.74 23.68", "C 0.01 5.15 25.07", "C 1.13 5.66 25.98", "C 0.64 6.07 27.37", "C 1.76 6.58 28.29", "C 1.25 7.00 29.67", "C 2.37 7.51 30.58", "H -4.33 -1.57 11.98", "H -4.87 0.06 11.56", "H -2.44 0.84 11.68", "H -1.99 -0.75 12.30", "H -3.67 -0.48 14.20", "H -4.05 1.14 13.61", "H -1.31 0.20 14.64", "H -1.64 1.82 14.02", "H -3.07 0.54 16.43", "H -3.36 2.17 15.81", "H -0.97 2.79 16.31", "H -0.67 1.16 16.92", "H -2.71 3.15 18.09", "H -2.43 1.51 18.70", "H -0.03 2.11 19.20", "H -0.32 3.75 18.60", "H -2.06 4.09 20.39", "H -1.78 2.45 20.98", "H 0.33 4.68 20.90", "H 0.62 3.03 21.48", "H -1.41 5.02 22.68", "H -1.13 3.37 23.27", "H 0.98 5.61 23.19", "H 1.27 3.96 23.77", "H -0.77 5.94 24.98", "H -0.48 4.29 25.56", "H 1.63 6.52 25.49", "H 1.91 4.88 26.08", "H -0.13 6.85 27.27", "H 0.14 5.21 27.85", "H 2.53 5.79 28.40", "H 2.26 7.43 27.80", "H 0.49 7.79 29.54", "H 0.74 6.15 30.15", "H 1.97 7.85 31.55", "H 2.90 8.36 30.12", "H 3.11 6.72 30.78", "O -5.66 4.13 9.51", "C -5.15 3.12 10.06", "O -4.82 2.03 9.44", "C -4.87 3.12 11.55", "C -4.82 4.47 12.25", "C -4.29 4.29 13.67", "C -4.19 5.56 14.52", "C -3.61 5.29 15.90", "C -3.50 6.53 16.79", "C -2.93 6.23 18.18", "C -2.82 7.46 19.08", "C -2.27 7.15 20.47", "C -2.16 8.38 21.37", "C -1.62 8.08 22.76", "C -1.52 9.31 23.66", "C -0.98 9.00 25.06", "C -0.88 10.23 25.96", "C -0.35 9.92 27.36", "C -0.25 11.14 28.27", "C 0.31 10.82 29.65", "C 0.41 12.05 30.56", "H -3.91 2.59 11.67", "H -5.63 2.47 12.02", "H -5.82 4.93 12.26", "H -4.17 5.16 11.67", "H -3.29 3.82 13.62", "H -4.93 3.56 14.21", "H -3.56 6.31 13.99", "H -5.19 6.03 14.61", "H -2.61 4.83 15.80", "H -4.24 4.54 16.42", "H -4.49 7.00 16.90", "H -2.86 7.28 16.29", "H -3.57 5.47 18.68", "H -1.93 5.76 18.07", "H -2.18 8.21 18.59", "H -3.82 7.93 19.18", "H -2.91 6.40 20.96", "H -1.27 6.68 20.37", "H -3.16 8.86 21.46", "H -1.51 9.13 20.88", "H -2.27 7.33 23.25", "H -0.62 7.60 22.67", "H -2.51 9.78 23.75", "H -0.86 10.06 23.18", "H -1.63 8.25 25.54", "H 0.02 8.53 24.97", "H -1.88 10.70 26.05", "H -0.23 10.98 25.48", "H -1.00 9.16 27.84", "H 0.65 9.44 27.27", "H 0.39 11.90 27.78", "H -1.25 11.60 28.37", "H -0.32 10.06 30.14", "H 1.31 10.36 29.54", "H 0.86 11.80 31.54", "H -0.58 12.49 30.74", "H 1.04 12.83 30.09"]}, "run_times": ["rev-vdW-DF2 relaxation of a molecule in VASP, with the learned potential PET-MAD-S choosing the steps, 2 runs (59 atoms): 527 to 528 s each on 32 vCPUs (AMD EPYC).", "single points of a molecule in VASP, in rev-vdW-DF2, optB88-vdW, BEEF-vdW (59 atoms): 360 s on 32 vCPUs (Intel Xeon).", "single points of a molecule in VASP, in r²SCAN+rVV10 (59 atoms): 431 s on 32 vCPUs (AMD EPYC).", "rev-vdW-DF2 relaxation of a molecule in VASP, with the learned potential PET-MAD-S choosing the steps (2 atoms): 160 s on 8 vCPUs (AMD EPYC).", "single points of a molecule in VASP, in rev-vdW-DF2, optB88-vdW, BEEF-vdW (2 atoms): 206 s on 8 vCPUs (AMD EPYC).", "single points of a molecule in VASP, in r²SCAN+rVV10 (2 atoms): 183 s on 8 vCPUs (AMD EPYC).", "search over packings with the learned potential PET-MAD-S and D3, 2 runs (140 to 156 atoms): 622 to 719 s each on 32 vCPUs (Intel Xeon).", "rev-vdW-DF2 relaxation in VASP, with the learned potential PET-MAD-S choosing the steps, 10 runs (74 to 156 atoms): 1,832 to 19,070 s each on 32 vCPUs (AMD EPYC, Intel Xeon).", "rev-vdW-DF2 relaxation in VASP, with the learned potential PET-MAD-S choosing the steps, 8 runs (16 to 40 atoms): 628 to 2,729 s each on 16 vCPUs (AMD EPYC, Intel Xeon).", "single points in VASP, in rev-vdW-DF2, optB88-vdW, BEEF-vdW, 5 runs (74 to 156 atoms): 1,812 to 8,070 s each on 32 vCPUs (AMD EPYC, Intel Xeon).", "single points in VASP, in rev-vdW-DF2, optB88-vdW, BEEF-vdW, 5 runs (16 to 40 atoms): 1,314 to 4,215 s each on 16 vCPUs (AMD EPYC, Intel Xeon).", "single points in VASP, in r²SCAN+rVV10, 6 runs (16 to 156 atoms): 1,801 to 11,257 s each on 32 vCPUs (AMD EPYC, Intel Xeon).", "single points in VASP, in rev-vdW-DF2, with spin, 3 runs (74 to 156 atoms): 661 to 3,471 s each on 32 vCPUs (AMD EPYC, Intel Xeon).", "search over packings with the learned potential PET-MAD-S and D3 (74 atoms): 463 s on 16 vCPUs (AMD EPYC)."]}